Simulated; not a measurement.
{"material": "P6₃/mmc Tl(0001) on R-3m LaSb₅O₁₂(10-11)", "family": "metals on semiconductors and insulators", "design": {"substrate": "LaSb5O12", "film": "Tl", "fit": 1}, "method": "One abrupt interface between two stoichiometric slabs in vacuum, at 0 K, with the film strained to the substrate. Indices are on the axes of each space group's standard setting. Each crystal was relaxed beforehand in r²SCAN+rVV10 in VASP. The learned potential PET-MAD ranked its faces and endings, and with D3 chose the arrangement, and but for magnetic metals and some other magnets set the film's thinning and inner displacements and each slab's far face, which DFT holds as they are. r²SCAN+rVV10 in our DFT code (PAW, 480 eV, dipole correction) relaxed up to 6 Å on each side of the interface, and the same atoms of each slab alone, for up to three pairs of endings. The values are those of the pair with the highest work of separation less the cost of its two cuts, which is the potential's less what the bare slabs gain in DFT. Band edges are those of the unstrained bulk crystals in HSE06, plus any spin–orbit shift from r²SCAN in VASP, lined up by the atoms' potentials in each slab's middle, and followed to the interface along any field there.", "check_against_measurements": {"summary": "The barriers were compared with published measurements on 249 pairs, whatever face was measured and with a pair's two barriers related by its measured gap, and were 0.45 eV off for electrons and 0.53 for holes (root mean square), with the largest misses on wide gaps. Their differences between two substrates under one metal beat predicting none, though for electrons only narrowly without the gaps of over 5 eV, but those between two metals on one substrate didn't: they were 0.44 eV off against 0.38, though 70% of those measured at 0.2 eV or more had the right sign. The works were compared with those of 62 pairs, mostly from liquid drops on ceramics or glass and then raised by 28% (the median by which the solid metals' calculated surface energies exceed their liquids' measured surface tensions), and were 0.76 J/m² too high on average, most of all on nitrides, SiC and diamond, and their differences were worse than predicting none (1.04 against 0.54 J/m²). The dipole is unchecked. Where two metals' barriers were calculated to differ by 0.65 eV or more, the measured difference was typically a third of that, so a ranking of metals is the calculation's, and may not hold in real contacts. The 25 electron barriers that were calculated at 0.6 eV or less, with 1.5 eV or more for holes, were 0.5 eV too low on average. About a fifth of the library was added after this comparison: most of its magnets, ordered alloys and semimetals, every crystal of over 24 atoms, and those with Pr, Nd or a noble gas. Eleven electron barriers with those metals, seven of them Cr's, were then 0.77 eV off, or 0.43 without Cr on BN, which was 2.2 eV too low. Three more were stopped unfinished.", "properties": {"electron barrier": {"bar": "missed, with an error in a change of substrate of 0.63 eV, against a bar of 0.40 and 1.31 for predicting no change", "least_change_taken_as_resolved": "0.65 eV"}, "hole barrier": {"bar": "missed, with an error in a change of substrate of 0.80 eV, against a bar of 0.40 and 1.71 for predicting no change", "least_change_taken_as_resolved": "0.8 eV"}}, "failed": {"a barrier's change between two metals on one substrate": "an error of 0.44 eV, against a bar of 0.40 and 0.38 for predicting no change", "work of separation": "an error in a change of 1.04 J/m², against a bar of 0.45 and 0.54 for predicting no change"}}, "known_limit": "Against measurements of liquid metals on crystals with a gap, this method's works of separation did worse than predicting no change. They are those of ideal, clean faces, and can be many times the measured ones, above all on diamond, SiC and nitrides.", "warnings": ["Nothing tests how far the two crystals would react in time, or whether this interface could be grown. Other faces, endings or oxygen contents can give very different values."], "caution": "Some of these results are doubtful; see the notes after them.", "substrate": {"formula": "LaSb5O12", "space_group": "R-3m", "lattice_lengths_A": [7.285, 7.285, 16.403], "face": "(10-11)", "cells_in_the_ending": 2, "outer_planes_before_relaxing": "SbO₂, Sb₂ at 1.2 Å, O₄ at 1.7 Å, O₆ at 2.4 Å", "on_the_relaxed_bare_face": "each element's outermost atom lies at a depth of 0.0 Å for O, 0.4 Å for Sb and 3.4 Å for La", "hse06_gap_eV": 4.7, "r2scan_rvv10_gap_without_spin_orbit_coupling_eV": 3.91, "spin_orbit_coupling_included": true, "bare_ionisation_energy_eV": 8.25, "bare_electron_affinity_eV": 3.54}, "film": {"formula": "Tl", "space_group": "P6_3/mmc", "lattice_lengths_A": [3.499, 3.499, 5.533], "face": "(0001)", "cells_in_the_ending": 1, "outer_planes_before_relaxing": "Tl, Tl at 2.8 Å", "note": "The lattice lengths are the unstrained crystal's, and the bare levels the strained film's.", "bare_work_function_eV": 3.7}, "fit": "8 cells of Tl(0001) on 2 of LaSb₅O₁₂(10-11), with [11-20] along [01-1-1], in 85.4 Å² and 184 atoms; the film is strained by +4.1% and −3.3% in the plane and −0.1% along its normal", "values": {"electron_barrier_eV": 1.22, "hole_barrier_eV": 3.49, "work_of_separation_J_per_m2": 1.17, "shortest_distance_across_A": 2.37, "interface_dipole_eV": -1.05}, "standard_errors": {"electron_barrier_eV": 0.06, "hole_barrier_eV": 0.06, "interface_dipole_eV": 0.06}, "definitions": {"electron_barrier_eV": "The substrate's conduction edge less the Fermi level.", "hole_barrier_eV": "The Fermi level less the substrate's valence edge.", "work_of_separation_J_per_m2": "The energy to part the interface into two relaxed slabs, with the film still strained.", "shortest_distance_across_A": "The shortest distance between an atom of the substrate and one of the film.", "interface_dipole_eV": "How far joining raises the film's levels against the substrate's, from where a common vacuum level puts them.", "standard_errors": "Rough allowances for tied endings, a field in a slab, charge in r²SCAN's bands or a semimetal's gap on the k-mesh. They aren't statistical, and leave out the method's own error."}, "search": ["the learned potential PET-MAD, with D3's dispersion, relaxed 32 placings, and has a work of separation of 1.11 J/m² for this one", "LaSb₅O₁₂(10-11) is made neutral by a partly filled outer plane, and ends, before relaxing and in 2 cells of its face, in SbO₂, Sb₂ at 1.2 Å, O₄ at 1.7 Å, O₆ at 2.4 Å", "Tl ends, before relaxing and in one cell of its face, in Tl, Tl at 2.8 Å"], "other_endings": [], "bonding": "shortest distance across 2.37 Å (Tl–O, the film's atom first); contacts within 1.17 times their covalent radii and 0.7 Å of both atoms' shortest: Tl–O 2.3 per nm² at 2.37–2.42 Å", "structure": {"cell_A": [[3.052, 6.187, 0.0], [-10.745, 6.187, 0.0], [0.0, 0.0, 50.4]], "symbols": "O O Sb Sb Sb O O O O O O O O O O La Sb Sb La Sb Sb O O O O O O O O O O Sb Sb O O Sb Sb O O Sb Sb O O O O O O O O O O La Sb Sb La Sb Sb O O O O O O O O O O Sb Sb O O Sb Sb O O Sb Sb O O O O O O O O O O La Sb Sb La Sb Sb O O O O O O O O O O Sb Sb O O Sb Sb O O Sb Sb O O O O O O O O O O La Sb Sb La Sb Sb O O O O O O O O O O Sb Sb Sb O O Tl Tl Tl Tl Tl Tl Tl Tl Tl Tl Tl Tl Tl Tl Tl Tl Tl Tl Tl Tl Tl Tl Tl Tl Tl Tl Tl Tl Tl Tl Tl Tl Tl Tl Tl Tl Tl Tl Tl Tl", "substrate_atoms": 144, "positions_from_the_learned_potential_A": [[-6.25, 8.6, 6.53], [-1.38, 7.83, 6.73], [-3.05, 6.87, 6.94], [-6.69, 8.94, 8.26], [-3.04, 2.37, 7.94], [-3.91, 7.93, 8.38], [-6.22, 10.93, 8.52], [-0.2, 1.46, 8.53], [-2.52, 5.58, 8.37], [-6.79, 7.07, 9.05], [-8.44, 9.48, 8.89], [0.08, 6.93, 9.04], [-4.41, 3.24, 9.09], [-6.66, 4.44, 9.26], [-0.03, 4.34, 9.17], [-4.62, 5.77, 10.08], [-3.05, 8.86, 9.93], [-8.07, 5.66, 9.9], [2.27, 5.8, 9.93], [0.63, 2.59, 9.82], [-1.2, 5.7, 9.92], [-9.28, 7.06, 10.5], [-2.44, 7.11, 10.61], [-6.28, 10.75, 11.04], [-4.79, 8.33, 10.76], [-2.47, 4.49, 10.83], [-0.92, 2.01, 10.97], [1.43, 3.59, 11.39], [-6.83, 5.94, 11.46], [-5.37, 3.6, 11.5], [0.02, 5.94, 11.46], [-6.15, 9.08, 12.04], [-2.31, 2.88, 12.02], [2.39, 5.78, 12.61], [-4.5, 5.78, 12.61], [-6.17, 4.74, 12.89], [0.73, 4.74, 12.89], [-4.78, 9.9, 13.17], [-0.93, 3.71, 13.17], [-10.04, 6.63, 13.77], [-3.14, 6.63, 13.77], [-6.93, 5.89, 14.31], [1.42, 3.56, 14.31], [-0.03, 5.89, 14.31], [-5.48, 3.56, 14.31], [-6.83, 11.22, 14.93], [-0.66, 1.29, 14.93], [-2.98, 5.03, 14.93], [-4.5, 7.47, 14.93], [-6.86, 8.6, 15.14], [-3.01, 2.42, 15.14], [-4.64, 9.98, 15.83], [-6.17, 6.89, 15.83], [-8.09, 9.98, 15.83], [-0.8, 3.79, 15.83], [0.73, 6.89, 15.83], [-4.24, 3.79, 15.83], [1.42, 5.17, 16.52], [-5.48, 5.17, 16.52], [-9.35, 8.75, 16.73], [-7.83, 6.3, 16.73], [-2.45, 8.75, 16.73], [-0.93, 6.3, 16.73], [-1.56, 1.7, 17.36], [-6.86, 10.22, 17.36], [-5.41, 7.89, 17.36], [-3.01, 4.03, 17.36], [-9.19, 7.15, 17.89], [-2.3, 7.15, 17.89], [-0.66, 3.88, 18.5], [-4.5, 10.07, 18.5], [-6.17, 9.03, 18.78], [-2.32, 2.85, 18.78], [-7.83, 8.0, 19.06], [-0.93, 8.0, 19.06], [0.71, 4.73, 19.66], [-6.19, 4.73, 19.66], [-6.93, 10.18, 20.2], [-1.63, 1.66, 20.2], [-3.08, 3.99, 20.2], [-5.48, 7.85, 20.2], [0.86, 3.13, 20.82], [-0.66, 5.57, 20.82], [-2.98, 9.32, 20.82], [-7.56, 5.57, 20.82], [-9.91, 6.71, 21.03], [-3.01, 6.71, 21.03], [-7.69, 8.08, 21.72], [-6.17, 11.18, 21.72], [-0.4, 1.9, 21.72], [-0.8, 8.08, 21.72], [-2.32, 4.99, 21.72], [-4.24, 8.08, 21.72], [-1.63, 3.27, 22.41], [-5.48, 9.46, 22.41], [1.39, 6.85, 22.62], [-7.83, 10.59, 22.62], [-5.5, 6.85, 22.62], [-3.98, 4.41, 22.62], [-1.56, 5.99, 23.24], [0.84, 2.13, 23.24], [-8.46, 5.99, 23.24], [-3.01, 8.32, 23.24], [1.55, 5.25, 23.78], [-5.35, 5.25, 23.78], [-0.66, 8.17, 24.38], [-7.56, 8.17, 24.38], [-9.22, 7.14, 24.66], [-2.32, 7.14, 24.66], [2.91, 6.1, 24.97], [-3.98, 6.09, 24.98], [-2.36, 2.84, 25.52], [-6.2, 9.01, 25.53], [0.76, 2.08, 26.11], [-1.66, 5.99, 26.15], [-3.09, 8.28, 26.11], [-8.52, 5.94, 26.09], [0.84, 7.42, 26.66], [-3.7, 3.68, 26.77], [-6.04, 7.42, 26.76], [-7.57, 9.87, 26.68], [0.79, 4.81, 26.91], [-6.05, 4.81, 26.99], [2.93, 6.16, 27.53], [1.51, 3.12, 27.61], [-0.39, 6.22, 27.7], [-3.84, 6.16, 27.48], [-2.32, 9.26, 27.65], [-7.31, 6.18, 27.62], [-1.68, 7.56, 28.37], [-8.55, 7.55, 28.3], [-1.66, 4.98, 28.6], [-0.1, 2.42, 28.58], [-8.61, 4.98, 28.55], [-4.01, 8.66, 28.54], [-4.65, 4.13, 29.22], [0.94, 6.49, 29.08], [-8.48, 10.16, 29.19], [-6.15, 6.45, 29.26], [-1.7, 3.19, 29.5], [-5.46, 9.5, 29.57], [-5.59, 5.13, 30.63], [-0.61, 3.7, 31.06], [-4.19, 10.29, 30.91], [-0.5, 1.77, 43.87], [-0.9, 3.65, 41.07], [-0.54, 1.74, 38.3], [-2.12, 2.82, 35.63], [-0.64, 1.74, 32.88], [-2.42, 4.86, 43.87], [-2.82, 6.75, 41.07], [-2.47, 4.83, 38.3], [-2.78, 7.05, 35.66], [-2.26, 4.95, 32.64], [1.03, 4.86, 43.87], [0.63, 6.75, 41.07], [0.98, 4.83, 38.3], [0.01, 5.62, 35.04], [1.24, 5.32, 31.07], [-0.9, 7.95, 43.87], [-4.35, 3.65, 41.07], [-0.94, 7.92, 38.3], [-4.86, 4.32, 34.85], [-1.0, 8.08, 32.69], [-5.87, 4.86, 43.87], [-6.27, 6.75, 41.07], [-5.92, 4.83, 38.3], [-6.36, 7.08, 35.6], [-8.17, 6.06, 33.17], [-7.79, 7.95, 43.87], [-8.2, 9.84, 41.07], [-7.84, 7.92, 38.3], [-9.33, 8.89, 35.52], [-8.85, 8.2, 30.69], [-4.34, 7.95, 43.87], [-4.75, 9.84, 41.07], [-4.39, 7.92, 38.3], [-4.85, 9.97, 35.66], [-4.36, 8.02, 32.89], [-6.27, 11.05, 43.87], [-9.72, 6.75, 41.07], [-6.31, 11.02, 38.3], [-7.59, 12.09, 35.61], [-7.29, 9.75, 33.24]], "relaxed_positions_A": [[-6.25, 8.6, 6.53], [-1.38, 7.83, 6.73], [-3.05, 6.87, 6.94], [-6.69, 8.94, 8.26], [-3.04, 2.37, 7.94], [-3.91, 7.93, 8.38], [-6.22, 10.93, 8.52], [-0.2, 1.46, 8.53], [-2.52, 5.58, 8.37], [-6.79, 7.07, 9.05], [-8.44, 9.48, 8.89], [0.08, 6.93, 9.04], [-4.41, 3.24, 9.09], [-6.66, 4.44, 9.26], [-0.03, 4.34, 9.17], [-4.62, 5.77, 10.08], [-3.05, 8.86, 9.93], [-8.07, 5.66, 9.9], [2.27, 5.8, 9.93], [0.63, 2.59, 9.82], [-1.2, 5.7, 9.92], [-9.28, 7.06, 10.5], [-2.44, 7.11, 10.61], [-6.28, 10.75, 11.04], [-4.79, 8.33, 10.76], [-2.47, 4.49, 10.83], [-0.92, 2.01, 10.97], [1.43, 3.59, 11.39], [-6.83, 5.94, 11.46], [-5.37, 3.6, 11.5], [0.02, 5.94, 11.46], [-6.15, 9.08, 12.04], [-2.31, 2.88, 12.02], [2.39, 5.78, 12.61], [-4.5, 5.78, 12.61], [-6.17, 4.74, 12.89], [0.73, 4.74, 12.89], [-4.78, 9.9, 13.17], [-0.93, 3.71, 13.17], [-10.04, 6.63, 13.77], [-3.14, 6.63, 13.77], [-6.93, 5.89, 14.31], [1.42, 3.56, 14.31], [-0.03, 5.89, 14.31], [-5.48, 3.56, 14.31], [-6.83, 11.22, 14.93], [-0.66, 1.29, 14.93], [-2.98, 5.03, 14.93], [-4.5, 7.47, 14.93], [-6.86, 8.6, 15.14], [-3.01, 2.42, 15.14], [-4.64, 9.98, 15.83], [-6.17, 6.89, 15.83], [-8.09, 9.98, 15.83], [-0.8, 3.79, 15.83], [0.73, 6.89, 15.83], [-4.24, 3.79, 15.83], [1.42, 5.17, 16.52], [-5.48, 5.17, 16.52], [-9.35, 8.75, 16.73], [-7.83, 6.3, 16.73], [-2.45, 8.75, 16.73], [-0.93, 6.3, 16.73], [-1.56, 1.7, 17.36], [-6.86, 10.22, 17.36], [-5.41, 7.89, 17.36], [-3.01, 4.03, 17.36], [-9.19, 7.15, 17.89], [-2.3, 7.15, 17.89], [-0.66, 3.88, 18.5], [-4.5, 10.07, 18.5], [-6.17, 9.03, 18.78], [-2.32, 2.85, 18.78], [-7.83, 8.0, 19.06], [-0.93, 8.0, 19.06], [0.71, 4.73, 19.66], [-6.19, 4.73, 19.66], [-6.93, 10.18, 20.2], [-1.63, 1.66, 20.2], [-3.08, 3.99, 20.2], [-5.48, 7.85, 20.2], [0.86, 3.13, 20.82], [-0.66, 5.57, 20.82], [-2.98, 9.32, 20.82], [-7.56, 5.57, 20.82], [-9.91, 6.71, 21.03], [-3.01, 6.71, 21.03], [-7.69, 8.08, 21.72], [-6.17, 11.18, 21.72], [-0.4, 1.9, 21.72], [-0.8, 8.08, 21.72], [-2.32, 4.99, 21.72], [-4.24, 8.08, 21.72], [-1.63, 3.27, 22.41], [-5.48, 9.46, 22.41], [1.39, 6.85, 22.62], [-7.83, 10.59, 22.62], [-5.5, 6.85, 22.62], [-3.98, 4.41, 22.62], [-1.56, 5.99, 23.24], [0.84, 2.13, 23.24], [-8.46, 5.99, 23.24], [-3.01, 8.32, 23.24], [1.55, 5.25, 23.78], [-5.35, 5.25, 23.78], [-0.66, 8.17, 24.38], [-7.56, 8.17, 24.38], [-9.22, 7.14, 24.66], [-2.32, 7.14, 24.66], [2.91, 6.1, 24.94], [-3.99, 6.1, 24.96], [-2.36, 2.83, 25.54], [-6.21, 9.0, 25.55], [0.77, 2.08, 26.08], [-1.66, 5.98, 26.13], [-3.08, 8.29, 26.09], [-8.5, 5.94, 26.06], [0.82, 7.4, 26.63], [-3.72, 3.67, 26.75], [-6.05, 7.42, 26.75], [-7.59, 9.86, 26.64], [0.76, 4.79, 26.9], [-6.07, 4.8, 26.98], [2.93, 6.15, 27.57], [1.5, 3.11, 27.61], [-0.4, 6.2, 27.69], [-3.85, 6.16, 27.51], [-2.34, 9.26, 27.65], [-7.33, 6.17, 27.62], [-1.68, 7.56, 28.35], [-8.56, 7.54, 28.28], [-1.68, 4.98, 28.58], [-0.15, 2.42, 28.5], [-8.63, 4.96, 28.5], [-4.03, 8.65, 28.51], [-4.68, 4.12, 29.21], [0.93, 6.49, 29.05], [-8.47, 10.18, 29.14], [-6.14, 6.4, 29.23], [-1.67, 3.2, 29.52], [-5.48, 9.48, 29.55], [-5.59, 5.12, 30.66], [-0.52, 3.72, 31.01], [-4.2, 10.29, 30.84], [-0.42, 1.9, 43.61], [-0.82, 3.78, 40.81], [-0.46, 1.87, 38.04], [-2.1, 2.8, 35.46], [-0.58, 1.81, 32.86], [-2.34, 4.99, 43.61], [-2.74, 6.88, 40.81], [-2.39, 4.96, 38.04], [-2.74, 7.18, 35.45], [-2.26, 4.97, 32.67], [1.11, 4.99, 43.61], [0.71, 6.88, 40.81], [1.06, 4.96, 38.04], [0.02, 5.64, 34.89], [1.25, 5.36, 31.11], [-0.82, 8.08, 43.61], [-4.27, 3.78, 40.81], [-0.86, 8.06, 38.04], [-4.8, 4.43, 34.81], [-1.04, 8.16, 32.7], [-5.79, 4.99, 43.61], [-6.19, 6.88, 40.81], [-5.84, 4.96, 38.04], [-6.34, 7.11, 35.45], [-8.16, 6.0, 33.14], [-7.71, 8.08, 43.61], [-8.12, 9.97, 40.81], [-7.76, 8.06, 38.04], [-9.3, 8.96, 35.36], [-8.82, 8.21, 30.76], [-4.26, 8.08, 43.61], [-4.67, 9.97, 40.81], [-4.31, 8.06, 38.04], [-4.82, 9.96, 35.48], [-4.47, 7.95, 32.74], [-6.19, 11.18, 43.61], [-9.64, 6.88, 40.81], [-6.23, 11.15, 38.04], [-7.61, 12.18, 35.43], [-7.27, 9.8, 33.17]], "largest_force_eV_per_A": 0.07}, "notes_on_the_results": {"warnings": ["The slab of LaSb₅O₁₂ carries a field, by which its levels are put 0.40 eV lower at the interface than in its middle. The values are less sure for that.", "Alone, the slab of LaSb₅O₁₂ has states deep in its gap, as a face that isn't fully reconstructed does. Its bare levels, the dipole and the work may therefore be far from a real surface's, and so may the line-up where the crystals hardly bond.", "The joined cell has rearranged, moving an atom of Tl in Tl by 2.6 Å, and another search could end elsewhere.", "Alone, the slab of LaSb₅O₁₂ has rearranged, moving an atom of O by 2.3 Å. Its bare levels are that slab's, and the work is measured against it.", "Alone, the slab of Tl has rearranged, moving an atom of Tl by 1.7 Å. Its bare levels are that slab's, and the work is measured against it.", "In the joined cell, through much of the slab of Tl, some distances between neighbours have changed by about 0.6 Å beyond any strain, so it may no longer have the structure that is named."]}, "run_times": ["structure search with the learned potential PET-MAD and D3 (184 atoms): 683 s on 16 vCPUs (AMD EPYC).", "r²SCAN+rVV10 potentials and edges of a bulk crystal in our DFT code (18 atoms): 7 s on 16 vCPUs (AMD EPYC).", "HSE06 band edges of a bulk crystal in our DFT code (18 atoms): 17 s on 16 vCPUs (AMD EPYC).", "r²SCAN+rVV10 relaxation of a slab in our DFT code, 3 runs (40 to 184 atoms): 73 to 581 s each on 16 vCPUs (AMD EPYC, Intel Xeon).", "r²SCAN+rVV10 single point of a slab in our DFT code (184 atoms): 397 s on 60 vCPUs (AMD EPYC).", "r²SCAN+rVV10 single point of a slab in our DFT code, 2 runs (40 to 144 atoms): 58 to 286 s each on 16 vCPUs (AMD EPYC)."]}